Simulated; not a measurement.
{"formula": "PaBr11", "space_group": "P-1", "property": "effective masses", "method": {"name": "r²SCAN+rVV10 without spin–orbit coupling or phonons, as the bare bands' conductivity masses, averaged over each edge's carriers at 300 K", "program": "The DFT code and BoltzTraP2 26.3.1"}, "notes": ["A carrier's mass is the harmonic mean over directions.", "The distance to the next band is the least at one k-point, among the states within 0.1 eV of the edge.", "Values are capped at 50 mₑ. A heavier mass is only rough, and the interpolation's noise can make it far too light.", "In reality an actinide's 5f bands are much changed by spin–orbit coupling and by correlation, which are left out, so the figures for any edge that is made of them are only a rough guide.", "Coordinates of k are in the reciprocal axes of the conventional cell.", "The remaining notes are on the crystal's structure and ground state.", "Few compounds of Pa have been made, so a missing competing phase is likelier than usual.", "Where empty 5f levels set the gap, that in r²SCAN+rVV10 can be far narrower than a hybrid functional's, and we haven't tested it against measurement."], "caution": "Some of these results are doubtful; see the notes after them.", "values": {"electron_mass_mₑ": 9.0, "electron_masses_by_direction_mₑ": {"at 20° from [10−1]": 3.6, "at 3° from [1−11]": 23, "at 18° from [111]": "over 50"}, "electron_density_of_states_mass_mₑ": 11, "effective_density_of_conduction_states_at_300_K_per_cm3": 9.6e+20, "conduction_bottom_at": "zone-boundary point k = (0, 0, 0.5)", "distance_to_the_next_conduction_band_eV": 0.08, "hole_mass_mₑ": 5.3, "hole_masses_by_direction_mₑ": {"at 18° from [011]": 3.9, "at 22° from [10−1]": 5.3, "at 26° from the normal to the ac plane": 8.4}, "hole_density_of_states_mass_mₑ": 7.6, "effective_density_of_valence_states_at_300_K_per_cm3": 5.2e+20, "valence_top_at": "near k = (0.42, 0.12, 0.34)", "distance_to_the_next_valence_band_eV": 0.01}, "structure": {"cell": {"a": 7.16, "b": 7.524, "c": 8.421, "alpha": 93.13, "beta": 92.68, "gamma": 70.13}, "sites": [["Pa", "1a", 0, 0, 0], ["Br", "1g", 0, 0.5, 0.5], ["Br", "2i", 0.1367, 0.9335, 0.2994], ["Br", "2i", 0.2471, 0.1909, 0.9585], ["Br", "2i", 0.2817, 0.6586, 0.9], ["Br", "2i", 0.3375, 0.2595, 0.5729], ["Br", "2i", 0.4778, 0.7133, 0.6555]], "relaxed_in": "r²SCAN+rVV10", "starting_structure": "a guess, made by putting other elements into another crystal's structure, and relaxing or resizing it with learned potentials"}, "ground_state": {"method": "r²SCAN+rVV10", "program": "dft", "energy_above_hull_meV_per_atom": 15, "magnetic_order": "none"}, "notes_on_the_results": {"notes": ["Electrons, whose edge lies at the zone-boundary point k = (0, 0, 0.5): 3.64 mₑ at 20° from [10−1], 23.4 at 3° from [1−11] and 58 at 18° from [111], with a harmonic mean of 8.97. Their density-of-states mass, with all bands and valleys, is 11.3 mₑ. At the edge's own wavevector, the next band lies 0.16 eV higher. Among the states within 0.1 eV of the edge, that vertical distance falls to about 0.08 eV.", "HSE06 puts the conduction bottom at zone-boundary point k = (0.5, 0, 0), so the electrons' masses may differ from these.", "HSE06 puts the valence top at zone-boundary point k = (0, 0.5, −0.5), so the holes' masses may differ from these.", "The remaining notes are on the crystal's structure and ground state.", "The crystal's relaxation moved far from the starting structure."], "on_the_method": {"known_error": "We have no test on bands as narrow as its electrons' and holes', whose masses depend strongly on the functional, and whose real carriers often hop as small polarons."}}, "run_times": {"this_property": ["r²SCAN+rVV10 single point with band energies, 5 runs (12 atoms, 24 k-points): from 8 s (bands at 74 k-points) to 20 s (bands at 320 k-points) on 16 vCPUs, summing to 60 s.", "r²SCAN+rVV10 single point with band energies (12 atoms, 24 k-points, bands at 1 k-point): 7 s on 4 vCPUs (AMD EPYC).", "BoltzTraP2, band interpolation and Boltzmann transport (12 atoms, 11 bands, 594 irreducible k-points): 9 s on 4 vCPUs (AMD EPYC).", "Together these used 17 vCPU-minutes."]}}